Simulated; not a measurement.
{"series": "Pairs of N on a site of O with a defect on a site of O in bixbyite Y2O3, at the charge +3", "what_changes": "the partner", "about": "These values are gathered from the members' own records, and the series may have further members that aren't given here. A pair of members is compared in the methods that have both. The methods disagree on it if two put it in opposite orders, each by more than any stated margin, and it's otherwise too close to tell if one is within that margin. Signs are counted likewise. A percentage is null where the mean size is within the margin. Agreement between methods doesn't show that they're right.", "quantities": [{"quantity": "the relaxation volume with the Fermi level tied to the conduction band's edge, in Å³", "methods_and_checks": ["Plane-wave PAW DFT, from supercells' stresses, with each method on its own lattice. Against measurements, and as a share of their mean size, HSE06 missed the volumes of 12 dopants in Si, Ge, GaAs and diamond by 20% on average, the pressure shifts of 16 levels in Si, Ge, GaAs and InP by 19%, and the traceless dipoles of 6 defects in Si and diamond by 26%, with every clear sign right. Most of those levels' shifts are largely the band's own. No other host was checked, and so no oxide or nitride."], "members": [{"member": "F on a site of O", "note": "In the search this pair lay above its separated parts at every Fermi level, so it isn't bound, and would last only while they can't move. This volume probably depends on the supercell.", "HSE06": 22.1, "DD-r²SCAN": 21.4, "r²SCAN": 20.8}, {"member": "N on a site of O", "HSE06": 26.6, "DD-r²SCAN": 26.1, "r²SCAN": 25.2}], "agreement": {"margin": 0.7, "all methods": {"on_each_member's_sign": {"agree": 2, "disagree": 0}, "on_each_pair's_order": {"agree": 1, "disagree": 0}}, "DD-r²SCAN against HSE06": {"on_each_member's_sign": {"agree": 2, "disagree": 0}, "on_each_pair's_order": {"agree": 1, "disagree": 0}, "mean_difference": -0.6, "mean_absolute_difference_as_percent_of_the_mean_size": 2.5, "mean_absolute_difference_in_changes_between_members_as_percent_of_their_mean_size": 4.4}, "r²SCAN against HSE06": {"on_each_member's_sign": {"agree": 2, "disagree": 0}, "on_each_pair's_order": {"agree": 1, "disagree": 0}, "mean_difference": -1.35, "mean_absolute_difference_as_percent_of_the_mean_size": 5.5, "mean_absolute_difference_in_changes_between_members_as_percent_of_their_mean_size": 2.2}}}]}